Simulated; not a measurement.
{"material": "Pnma Ba₃GeO(010) on I-42m Cu₂WS₄(001)", "family": "junctions of semiconductors and insulators", "design": {"substrate": "Cu2WS4", "film": "Ba3GeO", "fit": 1}, "method": "One abrupt interface between two stoichiometric slabs in vacuum, at 0 K, with the film strained to the substrate. Indices are on the axes of each space group's standard setting. Each crystal was relaxed beforehand in r²SCAN+rVV10 in VASP. The learned potential PET-MAD ranked its faces and endings, and with D3 chose the arrangement, and but for magnetic metals and some other magnets set the film's thinning and inner displacements and each slab's far face, which DFT holds as they are. r²SCAN+rVV10 in our DFT code (PAW, 480 eV, dipole correction) relaxed up to 6 Å on each side of the interface, and the same atoms of each slab alone, for up to three pairs of endings. The values are those of the pair with the highest work of separation less the cost of its two cuts, which is the potential's less what the bare slabs gain in DFT. Band edges are those of the unstrained bulk crystals in HSE06, plus any spin–orbit shift from r²SCAN in VASP, lined up by the atoms' potentials in each slab's middle, and followed to the interface along any field there.", "check_against_measurements": {"summary": "The valence offsets were compared with published measurements on 103 pairs, whatever face was measured, and the conduction offsets on 40, many of them derived from measured gaps. They were 0.91 and 0.93 eV off (root mean square). Half of the valence offsets were within 0.38 eV, but 19 missed by over 1 eV, and the worst by 3.9 eV. Sorted afterwards, those with a face that is said to be made neutral by a partly filled plane, or with a warning of a field, did no better than predicting no change, and those with a gap of over 6 eV were about 1.2 eV off. The work and the dipole are unchecked. About a fifth of the library was added after this comparison: most of its magnets, ordered alloys and semimetals, every crystal of over 24 atoms, and those with Pr, Nd or a noble gas.", "properties": {"valence offset": {"bar": "missed, with a mean error in a change of 0.92 eV, against a bar of 0.35 and 1.76 for predicting no change", "least_change_taken_as_resolved": "0.95 eV"}, "conduction offset": {"bar": "missed, with a mean error in a change of 0.70 eV, against a bar of 0.35 and 1.42 for predicting no change", "least_change_taken_as_resolved": "0.95 eV"}}}, "known_limit": "Our DFT code often warns that a k-mesh, which is shifted off Γ, lacks the crystal's symmetry. For 107 bulk crystals with that warning, the HSE06 gaps were within 0.1 eV of VASP's. Its effect on the slabs is untested.", "warnings": ["Nothing tests how far the two crystals would react in time, or whether this interface could be grown. Other faces, endings or oxygen contents can give very different values."], "caution": "Some of these results are doubtful; see the notes after them.", "substrate": {"formula": "Cu2WS4", "space_group": "I-42m", "lattice_lengths_A": [5.397, 5.397, 10.104], "face": "(001)", "cells_in_the_ending": 1, "outer_planes_before_relaxing": "S₂, Cu₂W at 1.3 Å, S₂ at 2.6 Å", "on_the_relaxed_bare_face": "each element's outermost atom lies at a depth of 0.0 Å for S, 1.3 Å for W and 1.3 Å for Cu", "hse06_gap_eV": 2.3, "r2scan_rvv10_gap_without_spin_orbit_coupling_eV": 1.61, "spin_orbit_coupling_included": true, "bare_ionisation_energy_eV": 6.32, "bare_electron_affinity_eV": 4.02}, "film": {"formula": "Ba3GeO", "space_group": "Pnma", "lattice_lengths_A": [7.586, 10.701, 7.507], "face": "(010)", "cells_in_the_ending": 1, "outer_planes_before_relaxing": "O, Ba₂ at 0.4 Å, Ba₂Ge₂ at 2.7 Å (the cut goes through a plane of O₂, and leaves it partly filled, with O)", "on_the_relaxed_bare_face": "each element's outermost atom lies at a depth of 0.0 Å for O, 0.1 Å for Ba and 2.3 Å for Ge", "note": "The lattice lengths are the unstrained crystal's, and the bare levels the strained film's.", "hse06_gap_eV": 0.58, "r2scan_rvv10_gap_without_spin_orbit_coupling_eV": 0.47, "spin_orbit_coupling_included": true, "bare_ionisation_energy_eV": 2.01, "bare_electron_affinity_eV": 1.43}, "fit": "1 cell of Ba₃GeO(010) on 2 of Cu₂WS₄(001), with [100] along [110], in 58.3 Å² and 106 atoms; the film is strained by +1.7% and +0.6% in the plane and −0.8% along its normal", "values": {"valence_offset_eV": 1.84, "conduction_offset_eV": 0.12, "work_of_separation_J_per_m2": 0.78, "shortest_distance_across_A": 3.09, "interface_dipole_eV": -2.47, "alignment": "between types I and II, as the two conduction edges are nearly level"}, "standard_errors": {"valence_offset_eV": 0.2, "conduction_offset_eV": 0.2, "interface_dipole_eV": 0.2}, "definitions": {"valence_offset_eV": "The film's valence edge less the substrate's.", "conduction_offset_eV": "The film's conduction edge less the substrate's.", "work_of_separation_J_per_m2": "The energy to part the interface into two relaxed slabs, with the film still strained.", "shortest_distance_across_A": "The shortest distance between an atom of the substrate and one of the film.", "interface_dipole_eV": "How far joining raises the film's levels against the substrate's, from where a common vacuum level puts them.", "standard_errors": "Rough allowances for tied endings, a field in a slab, charge in r²SCAN's bands or a semimetal's gap on the k-mesh. They aren't statistical, and leave out the method's own error."}, "search": ["the learned potential PET-MAD, with D3's dispersion, relaxed 32 placings, and has a work of separation of 1.00 J/m² for this one", "Cu₂WS₄ ends, before relaxing and in one cell of its face, in S₂, Cu₂W at 1.3 Å, S₂ at 2.6 Å", "Ba₃GeO ends, before relaxing and in one cell of its face, in O, Ba₂ at 0.4 Å, Ba₂Ge₂ at 2.7 Å (the cut goes through a plane of O₂, and leaves it partly filled, with O)"], "other_endings": [], "bonding": "shortest distance across 3.09 Å (Ba–S, the film's atom first); contacts within 1.17 times their covalent radii and 0.7 Å of both atoms' shortest: Ba–S 12.0 per nm² at 3.09–3.60 Å, Ba–Cu 3.4 per nm² at 3.70–3.81 Å", "structure": {"cell_A": [[5.397, 5.397, 0.0], [-5.397, 5.397, 0.0], [0.0, 0.0, 60.48]], "symbols": "S S Cu Cu W S S S S Cu Cu W S S S S Cu Cu W S S S S Cu Cu W S S S S Cu Cu W S S S S Cu Cu W S S S S Cu Cu W S S S S Cu Cu W S S O Ba Ba Ba Ba Ge Ge Ba Ba O O Ba Ba Ba Ba Ge Ge Ba Ba O O Ba Ba Ba Ba Ge Ge Ba Ba O O Ba Ba Ba Ba Ge Ge Ba Ba O O Ba Ba Ba Ba Ge Ge Ba Ba O", "substrate_atoms": 56, "positions_from_the_learned_potential_A": [[-1.41, 9.38, 7.14], [1.41, 1.41, 7.14], [0.0, 2.69, 8.44], [-2.7, 5.4, 8.44], [2.7, 2.7, 8.43], [1.41, 3.98, 9.73], [-1.42, 6.81, 9.73], [1.29, 1.29, 12.26], [4.11, 4.11, 12.26], [-2.7, 5.4, 13.55], [0.0, 2.7, 13.55], [0.0, 0.0, 13.55], [-1.29, 6.69, 14.84], [1.29, 4.11, 14.84], [3.99, 3.99, 17.31], [1.41, 1.41, 17.31], [0.0, 2.7, 18.6], [-2.7, 5.4, 18.6], [-2.7, 8.1, 18.6], [1.41, 3.99, 19.89], [-1.41, 6.81, 19.89], [1.27, 1.32, 22.36], [4.1, 4.12, 22.33], [-2.75, 5.44, 23.68], [-0.03, 2.75, 23.58], [5.35, 5.43, 23.62], [-1.34, 6.76, 25.0], [1.29, 4.14, 24.96], [-1.41, 3.99, 7.14], [1.41, 6.81, 7.14], [0.0, 8.09, 8.44], [2.7, 5.4, 8.44], [2.7, 8.1, 8.43], [1.41, 9.38, 9.73], [3.98, 6.81, 9.73], [1.29, 6.69, 12.26], [-1.29, 4.11, 12.26], [2.7, 5.4, 13.55], [0.0, 8.1, 13.55], [0.0, 5.4, 13.55], [4.11, 6.69, 14.84], [-4.11, 4.11, 14.84], [-1.41, 3.99, 17.31], [1.41, 6.81, 17.31], [0.0, 8.1, 18.6], [2.7, 5.4, 18.6], [2.7, 8.1, 18.6], [1.41, 9.38, 19.89], [-1.41, 1.41, 19.89], [1.19, 6.7, 22.35], [-1.34, 4.17, 22.38], [2.65, 5.39, 23.53], [-0.04, 8.14, 23.65], [-0.06, 5.44, 23.68], [3.98, 6.76, 24.84], [-4.17, 4.19, 25.01], [-1.83, 3.35, 53.34], [0.47, 3.46, 53.18], [2.89, 6.57, 53.28], [-1.45, 8.75, 51.05], [-2.57, 4.46, 51.25], [0.18, 0.97, 51.07], [0.52, 6.17, 50.98], [2.96, 6.48, 48.85], [0.6, 3.38, 48.87], [3.39, 3.67, 48.52], [-2.12, 3.78, 48.43], [-1.66, 6.43, 48.04], [0.65, 9.51, 48.03], [2.87, 4.04, 45.78], [-1.73, 3.26, 45.78], [0.86, 1.16, 45.78], [0.78, 6.62, 45.78], [0.65, 9.5, 43.52], [-1.66, 6.42, 43.52], [-2.05, 3.73, 43.12], [3.35, 3.72, 43.12], [0.65, 3.35, 42.73], [2.97, 6.43, 42.73], [-1.57, 8.81, 40.47], [-2.37, 4.2, 40.47], [0.43, 0.89, 40.47], [0.52, 6.23, 40.47], [2.97, 6.43, 38.21], [0.65, 3.34, 38.22], [3.35, 3.73, 37.82], [-2.05, 3.73, 37.82], [-1.66, 6.43, 37.42], [0.65, 9.51, 37.42], [2.87, 4.04, 35.17], [-1.73, 3.26, 35.16], [0.86, 1.16, 35.17], [0.78, 6.62, 35.16], [0.65, 9.5, 32.91], [-1.66, 6.42, 32.91], [-2.06, 3.71, 32.59], [3.35, 3.72, 32.48], [0.65, 3.41, 32.14], [2.97, 6.49, 32.07], [-1.57, 8.9, 29.85], [-2.33, 4.26, 29.67], [0.51, 0.81, 30.33], [0.42, 6.25, 30.08], [1.5, 6.98, 26.96], [0.17, 2.27, 27.39], [-2.06, 2.84, 27.76]], "relaxed_positions_A": [[-1.41, 9.38, 7.14], [1.41, 1.41, 7.14], [0.0, 2.69, 8.44], [-2.7, 5.4, 8.44], [2.7, 2.7, 8.43], [1.41, 3.98, 9.73], [-1.42, 6.81, 9.73], [1.29, 1.29, 12.26], [4.11, 4.11, 12.26], [-2.7, 5.4, 13.55], [0.0, 2.7, 13.55], [0.0, 0.0, 13.55], [-1.29, 6.69, 14.84], [1.29, 4.11, 14.84], [3.99, 3.99, 17.31], [1.41, 1.41, 17.31], [0.0, 2.7, 18.6], [-2.7, 5.4, 18.6], [-2.7, 8.1, 18.6], [1.41, 3.99, 19.89], [-1.41, 6.81, 19.89], [1.33, 1.33, 22.39], [4.06, 4.0, 22.33], [-2.79, 5.47, 23.87], [-0.02, 2.73, 23.62], [5.33, 5.41, 23.52], [-1.32, 6.7, 25.17], [1.27, 4.12, 25.01], [-1.41, 3.99, 7.14], [1.41, 6.81, 7.14], [0.0, 8.09, 8.44], [2.7, 5.4, 8.44], [2.7, 8.1, 8.43], [1.41, 9.38, 9.73], [3.98, 6.81, 9.73], [1.29, 6.69, 12.26], [-1.29, 4.11, 12.26], [2.7, 5.4, 13.55], [0.0, 8.1, 13.55], [0.0, 5.4, 13.55], [4.11, 6.69, 14.84], [-4.11, 4.11, 14.84], [-1.41, 3.99, 17.31], [1.41, 6.81, 17.31], [0.0, 8.1, 18.6], [2.7, 5.4, 18.6], [2.7, 8.1, 18.6], [1.41, 9.38, 19.89], [-1.41, 1.41, 19.89], [1.16, 6.73, 22.41], [-1.44, 4.15, 22.49], [2.6, 5.31, 23.52], [-0.09, 8.12, 23.81], [-0.09, 5.43, 23.71], [3.95, 6.71, 24.77], [-4.31, 4.26, 25.14], [-1.57, 3.13, 53.23], [0.73, 3.25, 53.07], [3.16, 6.35, 53.17], [-1.18, 8.54, 50.95], [-2.3, 4.24, 51.14], [0.45, 0.75, 50.96], [0.79, 5.95, 50.88], [3.22, 6.26, 48.74], [0.86, 3.16, 48.76], [3.65, 3.45, 48.41], [-1.85, 3.56, 48.32], [-1.39, 6.21, 47.93], [0.92, 9.29, 47.93], [3.14, 3.82, 45.67], [-1.46, 3.04, 45.67], [1.13, 0.95, 45.67], [1.05, 6.4, 45.67], [0.92, 9.29, 43.42], [-1.4, 6.21, 43.41], [-1.78, 3.51, 43.02], [3.62, 3.51, 43.02], [0.92, 3.13, 42.62], [3.24, 6.21, 42.62], [-1.31, 8.59, 40.36], [-2.1, 3.98, 40.37], [0.7, 0.68, 40.37], [0.79, 6.01, 40.37], [3.23, 6.21, 38.11], [0.92, 3.13, 38.11], [3.62, 3.51, 37.71], [-1.78, 3.51, 37.71], [-1.39, 6.21, 37.32], [0.92, 9.29, 37.31], [3.14, 3.82, 35.06], [-1.46, 3.04, 35.06], [1.13, 0.95, 35.06], [1.05, 6.4, 35.06], [0.92, 9.29, 32.8], [-1.4, 6.21, 32.8], [-1.7, 3.55, 32.49], [3.67, 3.59, 32.36], [0.97, 3.35, 32.11], [3.4, 6.36, 32.02], [-1.44, 8.77, 29.8], [-1.89, 4.02, 29.59], [0.96, 0.74, 30.26], [0.78, 6.23, 30.11], [1.68, 6.96, 26.97], [0.45, 1.77, 27.17], [-1.7, 2.59, 27.68]], "largest_force_eV_per_A": 0.07}, "notes_on_the_results": {"warnings": ["Ba₃GeO's bare levels, and so the dipole, are those of its partly filled plane, and may be far from a real surface's. So may the line-up, where the crystals hardly bond.", "In r²SCAN's narrower gaps the two crystals' bands overlap, so charge that passes between them may make the offsets too small.", "The joined cell has rearranged, moving an atom of Ba in Ba₃GeO by 1.8 Å, and another search could end elsewhere."]}, "run_times": ["structure search with the learned potential PET-MAD and D3 (106 atoms): 264 s on 16 vCPUs (AMD EPYC).", "r²SCAN+rVV10 potentials and edges of a bulk crystal in our DFT code, 2 runs (7 to 20 atoms): 9 to 20 s each on 16 vCPUs (AMD EPYC, Intel Xeon).", "HSE06 band edges of a bulk crystal in our DFT code (7 atoms): 12 s on 16 vCPUs (AMD EPYC).", "HSE06 band edges of a bulk crystal in our DFT code (20 atoms): 7 s on 60 vCPUs (AMD EPYC).", "r²SCAN+rVV10 relaxation of a slab in our DFT code, 3 runs (50 to 106 atoms): 40 to 942 s each on 16 vCPUs (AMD EPYC, Intel Xeon).", "r²SCAN+rVV10 single point of a slab in our DFT code, 3 runs (50 to 106 atoms): 31 to 382 s each on 16 vCPUs (AMD EPYC, Intel Xeon)."]}